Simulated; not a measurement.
{"property": "how strain changes a point defect's energies", "host": "monoclinic HfO2", "formula": "HfO2", "defect": "Ti on a site of Hf paired with a vacancy of O", "symbol": "Ti_Hf–v_O", "method": "Plane-wave PAW DFT in our DFT code, in a supercell of 144 sites with one k-point away from Γ, Gaussian smearing of 0.01 eV and no symmetry, at 0 K and without vibrations, dispersion or spin–orbit coupling. Each charge starts from its own lowest site, structure and spin, which a search of many sites, rebonded shapes and random moves had found in r²SCAN and HSE06, without strain and with an older build. HSE06 relaxed the atoms to 0.005 eV/Å without strain, and to 0.01 at each strain of the series. DD-r²SCAN and r²SCAN each moved the atoms again, without strain. Each method has its own lattice and elastic constants, and its cutoff's middle is 510 eV in HSE06, 570 eV in DD-r²SCAN and 570 eV in r²SCAN. DD-r²SCAN is a dielectric-dependent global hybrid on r²SCAN, whose 22.0% of exact exchange is the inverse of r²SCAN's optical permittivity. Each relaxed cell was searched for lower electronic states, with an open shell's net spin held. A strained one starts from the unstrained structure and magnetic order, so another form may come lower under strain. Dipoles come from the stress less the perfect supercell's, averaged over the defect's own symmetry. Charged formation energies have Kumagai and Oba's correction, with r²SCAN's static permittivity and its slope in the strain. Their dipoles take the band edge's own slope, in place of the program's estimated offset.", "known_error": "Against measurements, and as a share of their mean size, HSE06 missed the volumes of 12 dopants in Si, Ge, GaAs and diamond by 20% on average, the pressure shifts of 16 levels in Si, Ge, GaAs and InP by 19%, and the traceless dipoles of 6 defects in Si and diamond by 26%, with every clear sign right. Most of those levels' shifts are largely the band's own. No other host was checked, and so no oxide or nitride.", "definitions": "Strain and stress are positive in tension. The conventional cell's a lies along x and its b in the plane of x and y, and tensors are listed as xx, yy, zz, yz, xz and xy. The elastic dipole is minus the formation energy's slope in the strain, with the atoms' chemical potentials fixed. The relaxation volume is that energy's slope in the pressure, where 1 Å³ is 6.24 meV/GPa. It's the crystal's change of volume at a fixed number of sites. An atom's listed neighbours are only its nearest, and may leave out bonds that are over about a tenth longer. So these volumes and the series leave out the new site that a vacancy's atom may take elsewhere, which its formation volume and enthalpy would include. A charged defect's values depend on where its electrons go, and have the Fermi level tied to the valence band's top unless they name the conduction band. Where a strain splits either edge, dipoles and slopes take its mean, while the series takes the highest valence state and the lowest conduction one. Under biaxial strain the crystal is a film on the named plane with a free face, and under uniaxial stress a bar along the named direction with free sides, both by linear elasticity. The values hold only for the printed form and its copies under the host's symmetry. Any form on an unlike site or along an unlike bond wasn't strained, though it can lie close in energy and have slopes of the other sign.", "notes": ["By the search it can also take the charge -2 and -1, at which it wasn't strained.", "All the methods share a supercell and k-point that needn't have the host's symmetry. Where an unpaired electron has nearly equal orbitals to choose from, that can pick one or turn the dipole."], "host_crystal": {"space_group": "P2_1/c", "a_b_c_Å": {"HSE06": [5.127, 5.174, 5.302], "DD-r²SCAN": [5.102, 5.164, 5.274], "r²SCAN": [5.113, 5.182, 5.295]}, "β_in_HSE06_degrees": 99.6, "volume_per_atom_Å3": {"HSE06": 11.56, "DD-r²SCAN": 11.42, "r²SCAN": 11.53}, "bulk_modulus_GPa": {"HSE06": 209, "DD-r²SCAN": 202, "r²SCAN": 195}, "elastic_constants_in_HSE06_GPa": {"C11": 358, "C12": 180, "C13": 107, "C15": 45, "C22": 421, "C23": 174, "C25": -9, "C33": 305, "C35": 2, "C44": 97, "C46": -11, "C55": 101, "C66": 141}, "band_gap_eV": {"HSE06": 5.72, "DD-r²SCAN": 6.59, "r²SCAN": 4.59}, "gap_under_pressure_meV_per_GPa": {"HSE06": 0.4, "DD-r²SCAN": 7.8, "r²SCAN": 5.4}, "dipole_to_add_per_unit_charge_for_the_conduction_band_in_HSE06_eV": [0.9, 1.7, -2.1, 0.0, -2.7, 0.0]}, "states": [{"charge": 2, "net_spin_μB": 0, "structure_in_HSE06": {"point_group_within_0.1_Å": "1", "in_words": "One Ti has 5 O at 1.88 to 2.03 Å and 1 O at 2.25 Å, and lies 0.31 Å from a site of Hf, which in the perfect crystal has 7 neighbours at a mean 2.15 Å. A site of O, which in the perfect crystal has 3 neighbours at a mean 2.08 Å, is empty, with 2 Hf at 2.27 Å and 1 Ti at 2.37 Å from its middle. The host's other largest moves are O by 0.39 Å.", "nearest_atoms_Å": ["Ti -0.99 0.63 -0.17", "O 0.38 1.73 -0.83", "O -2.31 1.57 0.80", "O -1.37 -0.87 -1.42", "O -0.01 0.99 1.55", "O -1.93 1.54 -1.72", "O 2.92 -1.06 0.97", "O -1.82 -1.05 1.08", "Hf 2.29 -2.30 -0.64", "Hf 1.72 0.12 2.20"]}, "Bader_charges_and_volumes_in_HSE06": "Ti +2.39 e and 7.7 Å³; the perfect host's Hf +2.77 e and 9.8 Å³; the perfect host's O -1.39 e and 12.5 Å³", "elastic_dipole_eV": {"HSE06": [-8.7, -5.9, -3.2, -1.2, 1.3, -6.5], "DD-r²SCAN": [-9.6, -6.6, -4.8, -1.0, 1.5, -6.7], "r²SCAN": [-8.6, -5.8, -4.0, -1.0, 1.3, -6.2]}, "relaxation_volume_Å3": {"HSE06": -4.6, "DD-r²SCAN": -5.8, "r²SCAN": -5.2}, "relaxation_volume_with_the_Fermi_level_at_the_conduction_band_Å3": {"HSE06": -4.5, "DD-r²SCAN": -3.3, "r²SCAN": -3.5}, "slopes_of_the_formation_energy": {"meV_per_%_of_biaxial_strain": {"(0 0 1)": {"HSE06": 121, "DD-r²SCAN": 121, "r²SCAN": 109}}, "meV_per_%_of_strain_under_uniaxial_stress": {"[1 0 0]": {"HSE06": 66, "DD-r²SCAN": 74, "r²SCAN": 66}}}}, {"charge": 1, "net_spin_μB": 1, "structure_in_HSE06": {"point_group_within_0.04_Å": "1", "in_words": "One Ti has 5 O at 1.95 to 2.12 Å and 1 O at 2.28 Å, and lies 0.24 Å from a site of Hf, which in the perfect crystal has 7 neighbours at a mean 2.15 Å. A site of O, which in the perfect crystal has 3 neighbours at a mean 2.08 Å, is empty, with 2 Hf at 2.26 Å and 1 Ti at 2.29 Å from its middle. The host's other largest moves are O by 0.38 Å. The largest moments, in μB, are 0.84 on Ti.", "nearest_atoms_Å": ["Ti -0.95 0.61 -0.17", "O 0.39 1.85 -0.83", "O -2.37 1.60 0.87", "O -1.44 -0.93 -1.48", "O -1.96 1.56 -1.77", "O -0.01 1.07 1.65", "O 2.90 -1.04 0.97", "Hf 2.24 -2.27 -0.64", "Hf 1.68 0.15 2.18", "O -1.87 -1.06 1.08"]}, "Bader_charges_and_volumes_in_HSE06": "Ti +2.06 e and 10.0 Å³", "elastic_dipole_eV": {"HSE06": [-5.4, -4.8, -2.9, 0.0, 0.2, -4.2], "DD-r²SCAN": [-5.7, -5.1, -3.3, 0.1, 0.3, -4.3], "r²SCAN": [-6.6, -5.7, -3.9, -0.1, -0.1, -3.9]}, "relaxation_volume_Å3": {"HSE06": -3.2, "DD-r²SCAN": -3.5, "r²SCAN": -4.2}, "relaxation_volume_with_the_Fermi_level_at_the_conduction_band_Å3": {"HSE06": -3.1, "DD-r²SCAN": -2.3, "r²SCAN": -3.3}, "slopes_of_the_formation_energy": {"meV_per_%_of_biaxial_strain": {"(0 0 1)": {"HSE06": 77, "DD-r²SCAN": 77, "r²SCAN": 86}}, "meV_per_%_of_strain_under_uniaxial_stress": {"[1 0 0]": {"HSE06": 33, "DD-r²SCAN": 36, "r²SCAN": 39}}}}, {"charge": 0, "net_spin_μB": 2, "structure_in_HSE06": {"point_group_within_0.04_Å": "1", "in_words": "One Ti has 6 O at 2.03 to 2.26 Å, and lies on a site of Hf, which in the perfect crystal has 7 neighbours at a mean 2.15 Å. A site of O, which in the perfect crystal has 3 neighbours at a mean 2.08 Å, is empty, with 1 Ti at 2.11 Å and 2 Hf at 2.16 to 2.19 Å from its middle. The largest moments, in μB, are 1.23 on Ti, 0.22 on Hf and 0.18 on Hf.", "nearest_atoms_Å": ["Ti -0.89 0.56 -0.12", "O 0.36 1.96 -0.91", "O -0.12 1.12 1.68", "O -1.49 -0.93 -1.56", "O -2.45 1.65 0.86", "Hf 2.12 -2.15 -0.63", "Hf 1.60 0.15 2.08", "O -1.95 -1.04 1.06", "O -2.00 1.59 -1.80"]}, "Bader_charges_and_volumes_in_HSE06": "Ti +1.85 e and 11.2 Å³", "elastic_dipole_eV": {"HSE06": [-4.1, -5.7, -5.1, -0.9, -1.2, -1.8], "DD-r²SCAN": [-3.9, -6.0, -4.6, -1.0, -1.3, -1.7], "r²SCAN": [-3.7, -5.6, -4.4, -0.9, -1.5, -1.7]}, "relaxation_volume_Å3": {"HSE06": -3.5, "DD-r²SCAN": -3.2, "r²SCAN": -3.2}, "slopes_of_the_formation_energy": {"meV_per_%_of_biaxial_strain": {"(0 0 1)": {"HSE06": 47, "DD-r²SCAN": 52, "r²SCAN": 46}}, "meV_per_%_of_strain_under_uniaxial_stress": {"[1 0 0]": {"HSE06": 7, "DD-r²SCAN": 5, "r²SCAN": 3}}}}], "levels": [{"transition": "(+2/+1)", "above_the_valence_band_eV": {"HSE06": 3.08, "DD-r²SCAN": 3.42, "r²SCAN": 2.53}, "growth_of_its_distance_from_the_valence_band_meV_per_GPa": {"HSE06": 9, "DD-r²SCAN": 14, "r²SCAN": 6}, "growth_of_its_distance_from_the_conduction_band_meV_per_GPa": {"HSE06": -8, "DD-r²SCAN": -6, "r²SCAN": -1}}, {"transition": "(+1/0)", "above_the_valence_band_eV": {"HSE06": 4.17, "DD-r²SCAN": 4.58, "r²SCAN": 3.43}, "growth_of_its_distance_from_the_valence_band_meV_per_GPa": {"HSE06": -2, "DD-r²SCAN": 2, "r²SCAN": 6}, "growth_of_its_distance_from_the_conduction_band_meV_per_GPa": {"HSE06": 2, "DD-r²SCAN": 6, "r²SCAN": -1}}], "agreement_of_the_methods": "Each of the defect's volumes and slopes has 3 methods. Of the 14 that aren't close to zero, they differ on the sign of 2 (the shift of (+1/0) from the valence band and the shift of (+1/0) from the conduction band), and their range is a median 22% of the largest size. They differ on the order of the charges' volumes. With r²SCAN in VASP at 600 eV, on the same lattice, elastic constants and k-points, the relaxation volume of the charge 0 is -3.1 Å³ against -3.2, which differs by 1% of the host's volume per atom. Its dipole's components change by up to 0.1 eV and its principal values by 0.1, of at most 7.4.", "series_in_HSE06": {"hydrostatic_pressure": {"volume_change_%": [-1.5, 0.0, 1.5], "pressure_GPa": [3.05, 0.0, -3.16], "band_gap_eV": [5.732, 5.718, 5.723], "charge_+2": {"change_in_formation_energy_meV": [-104, 0, 69], "the_same_at_the_conduction_band_meV": [-76, 0, 78], "mean_distance_from_Ti_to_its_5_nearest_O_Å": [1.957, 1.96, 1.962], "mean_distance_from_an_empty_site_of_O_to_its_neighbours_Å": [2.29, 2.304, 2.32]}, "charge_+1": {"change_in_formation_energy_meV": [-70, 0, 52], "the_same_at_the_conduction_band_meV": [-56, 0, 57], "mean_distance_from_Ti_to_its_5_nearest_O_Å": [2.047, 2.053, 2.059], "mean_distance_from_an_empty_site_of_O_to_its_neighbours_Å": [2.254, 2.27, 2.288]}, "charge_0": {"change_in_formation_energy_meV": [-69, 0, 66], "mean_distance_from_Ti_to_its_6_nearest_O_Å": [2.132, 2.147, 2.162], "mean_distance_from_an_empty_site_of_O_to_its_neighbours_Å": [2.139, 2.153, 2.17]}, "(+2/+1)_above_the_valence_band_eV": [3.111, 3.077, 3.061], "(+1/0)_above_the_valence_band_eV": [4.172, 4.171, 4.184]}, "biaxial_strain_on_(0 0 1)": {"strain_%": [-2.0, -1.0, 0.0, 1.0, 2.0], "stress_GPa": [-8.91, -4.41, 0.0, 4.24, 8.28], "volume_change_per_unit_strain": 1.08, "band_gap_eV": [5.882, 5.782, 5.718, 5.67, 5.63], "rise_of_the_valence_top_beyond_its_mean_slope_meV": [-37, -8, 0, -7, -28], "charge_+2": {"change_in_formation_energy_meV": [-362, -149, 0, 91, 129], "the_same_at_the_conduction_band_meV": [-34, -21, 0, -5, -48], "mean_distance_from_Ti_to_its_5_nearest_O_Å": [1.956, 1.959, 1.96, 1.96, 1.958], "mean_distance_from_an_empty_site_of_O_to_its_neighbours_Å": [2.274, 2.288, 2.304, 2.319, 2.335]}, "charge_+1": {"change_in_formation_energy_meV": [-228, -95, 0, 59, 86], "the_same_at_the_conduction_band_meV": [-64, -31, 0, 11, -2], "mean_distance_from_Ti_to_its_5_nearest_O_Å": [2.043, 2.049, 2.053, 2.058, 2.061], "mean_distance_from_an_empty_site_of_O_to_its_neighbours_Å": [2.237, 2.253, 2.27, 2.287, 2.303]}, "charge_0": {"change_in_formation_energy_meV": [-137, -58, 0, 36, 49], "mean_distance_from_Ti_to_its_6_nearest_O_Å": [2.133, 2.139, 2.147, 2.155, 2.165], "mean_distance_from_an_empty_site_of_O_to_its_neighbours_Å": [2.114, 2.133, 2.153, 2.172, 2.192]}, "(+2/+1)_above_the_valence_band_eV": [3.21, 3.131, 3.077, 3.045, 3.034], "(+1/0)_above_the_valence_band_eV": [4.262, 4.208, 4.171, 4.147, 4.134]}, "uniaxial_stress_along_[1 0 0]": {"strain_%": [-1.0, 0.0, 1.0], "stress_GPa": [-2.48, 0.0, 2.59], "volume_change_per_unit_strain": 0.49, "band_gap_eV": [5.737, 5.718, 5.7], "charge_+2": {"change_in_formation_energy_meV": [-67, 0, 60], "the_same_at_the_conduction_band_meV": [-29, 0, 23], "mean_distance_from_Ti_to_its_5_nearest_O_Å": [1.96, 1.96, 1.96], "mean_distance_from_an_empty_site_of_O_to_its_neighbours_Å": [2.299, 2.304, 2.309]}, "charge_+1": {"change_in_formation_energy_meV": [-35, 0, 29], "the_same_at_the_conduction_band_meV": [-16, 0, 11], "mean_distance_from_Ti_to_its_5_nearest_O_Å": [2.054, 2.053, 2.054], "mean_distance_from_an_empty_site_of_O_to_its_neighbours_Å": [2.265, 2.27, 2.276]}, "charge_0": {"change_in_formation_energy_meV": [-9, 0, 5], "mean_distance_from_Ti_to_its_6_nearest_O_Å": [2.145, 2.147, 2.149], "mean_distance_from_an_empty_site_of_O_to_its_neighbours_Å": [2.149, 2.153, 2.158]}, "(+2/+1)_above_the_valence_band_eV": [3.109, 3.077, 3.046], "(+1/0)_above_the_valence_band_eV": [4.197, 4.171, 4.147]}}, "run_times": ["HSE06 relaxation and search for lower states of the perfect supercell, in our DFT code (144 atoms): 42 s on one H200.", "HSE06 relaxation and search for lower states, in our DFT code, 3 runs (143 atoms): 49 to 64 s each on one H100.", "HSE06 relaxations and searches for lower states under strain of the perfect supercell, in our DFT code, 2 runs (144 atoms): 76 to 92 s each on one H200.", "HSE06 relaxations and searches for lower states under strain of the perfect supercell, in our DFT code (144 atoms): 138 s on one H100.", "HSE06 relaxations and searches for lower states under strain, in our DFT code, 3 runs (143 atoms): 300 to 394 s each on one H100.", "DD-r²SCAN relaxation and search for lower states of the perfect supercell, in our DFT code (144 atoms): 56 s on one H200.", "DD-r²SCAN relaxation and search for lower states, in our DFT code, 3 runs (143 atoms): 71 to 83 s each on one H100.", "r²SCAN relaxation and search for lower states of the perfect supercell, in our DFT code (144 atoms): 178 s on 16 vCPUs (AMD EPYC).", "r²SCAN relaxation and search for lower states, in our DFT code, 3 runs (143 atoms): 219 to 392 s each on 16 vCPUs (AMD EPYC, Intel Xeon)."]}